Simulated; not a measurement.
{"material": "F-43m BP(110) on Pnnm RuP₂(010)", "family": "junctions of semiconductors and insulators", "design": {"substrate": "RuP2", "film": "BP", "fit": 1}, "method": "One abrupt interface between two stoichiometric slabs in vacuum, at 0 K, with the film strained to the substrate. Indices are on the axes of each space group's standard setting. Each crystal was relaxed beforehand in r²SCAN+rVV10 in VASP. The learned potential PET-MAD ranked its faces and endings, and with D3 chose the arrangement, and but for magnetic metals and some other magnets set the film's thinning and inner displacements and each slab's far face, which DFT holds as they are. r²SCAN+rVV10 in our DFT code (PAW, 480 eV, dipole correction) relaxed up to 6 Å on each side of the interface, and the same atoms of each slab alone, for up to three pairs of endings. The values are those of the pair with the highest work of separation less the cost of its two cuts, which is the potential's less what the bare slabs gain in DFT. Band edges are those of the unstrained bulk crystals in HSE06, plus any spin–orbit shift from r²SCAN in VASP, lined up by the atoms' potentials in each slab's middle, and followed to the interface along any field there.", "check_against_measurements": {"summary": "The valence offsets were compared with published measurements on 103 pairs, whatever face was measured, and the conduction offsets on 40, many of them derived from measured gaps. They were 0.91 and 0.93 eV off (root mean square). Half of the valence offsets were within 0.38 eV, but 19 missed by over 1 eV, and the worst by 3.9 eV. Sorted afterwards, those with a face that is said to be made neutral by a partly filled plane, or with a warning of a field, did no better than predicting no change, and those with a gap of over 6 eV were about 1.2 eV off. The work and the dipole are unchecked. About a fifth of the library was added after this comparison: most of its magnets, ordered alloys and semimetals, every crystal of over 24 atoms, and those with Pr, Nd or a noble gas.", "properties": {"valence offset": {"bar": "missed, with a mean error in a change of 0.92 eV, against a bar of 0.35 and 1.76 for predicting no change", "least_change_taken_as_resolved": "0.95 eV"}, "conduction offset": {"bar": "missed, with a mean error in a change of 0.70 eV, against a bar of 0.35 and 1.42 for predicting no change", "least_change_taken_as_resolved": "0.95 eV"}}}, "known_limit": "Our DFT code often warns that a k-mesh, which is shifted off Γ, lacks the crystal's symmetry. For 107 bulk crystals with that warning, the HSE06 gaps were within 0.1 eV of VASP's. Its effect on the slabs is untested.", "warnings": ["Nothing tests how far the two crystals would react in time, or whether this interface could be grown. Other faces, endings or oxygen contents can give very different values."], "substrate": {"formula": "RuP2", "space_group": "Pnnm", "lattice_lengths_A": [5.105, 5.891, 2.889], "face": "(010)", "cells_in_the_ending": 1, "outer_planes_before_relaxing": "P, Ru at 0.7 Å, P at 1.5 Å, P at 2.9 Å", "on_the_relaxed_bare_face": "each element's outermost atom lies at a depth of 0.0 Å for P and 0.9 Å for Ru", "hse06_gap_eV": 1.05, "r2scan_rvv10_gap_without_spin_orbit_coupling_eV": 0.61, "spin_orbit_coupling_included": true, "bare_ionisation_energy_eV": 6.23, "bare_electron_affinity_eV": 5.19}, "film": {"formula": "BP", "space_group": "F-43m", "lattice_lengths_A": [4.527, 4.527, 4.527], "face": "(110)", "cells_in_the_ending": 1, "outer_planes_before_relaxing": "BP, BP at 1.6 Å", "on_the_relaxed_bare_face": "each element's outermost atom lies at a depth of 0.0 Å for P and 0.5 Å for B", "note": "The lattice lengths are the unstrained crystal's, and the bare levels the strained film's.", "hse06_gap_eV": 1.95, "r2scan_rvv10_gap_without_spin_orbit_coupling_eV": 1.38, "spin_orbit_coupling_included": false, "bare_ionisation_energy_eV": 6.16, "bare_electron_affinity_eV": 4.21}, "fit": "5 cells of BP(110) on 5 of RuP₂(010), with [1-11] along [10-2], in 73.7 Å² and 260 atoms; the film is strained by +4.9% and −3.0% in the plane and −0.6% along its normal", "values": {"valence_offset_eV": 0.32, "conduction_offset_eV": 1.22, "work_of_separation_J_per_m2": 1.81, "shortest_distance_across_A": 1.91, "interface_dipole_eV": 0.25, "alignment": "staggered (type II), with the lower conduction edge in RuP₂ and the higher valence edge in BP"}, "standard_errors": {}, "definitions": {"valence_offset_eV": "The film's valence edge less the substrate's.", "conduction_offset_eV": "The film's conduction edge less the substrate's.", "work_of_separation_J_per_m2": "The energy to part the interface into two relaxed slabs, with the film still strained.", "shortest_distance_across_A": "The shortest distance between an atom of the substrate and one of the film.", "interface_dipole_eV": "How far joining raises the film's levels against the substrate's, from where a common vacuum level puts them."}, "search": ["the learned potential PET-MAD, with D3's dispersion, relaxed 32 placings, and has a work of separation of 2.09 J/m² for this one", "RuP₂ ends, before relaxing and in one cell of its face, in P, Ru at 0.7 Å, P at 1.5 Å, P at 2.9 Å", "BP ends, before relaxing and in one cell of its face, in BP, BP at 1.6 Å"], "other_endings": [], "bonding": "shortest distance across 1.91 Å (B–P, the film's atom first); contacts within 1.17 times their covalent radii and 0.7 Å of both atoms' shortest: B–P 4.1 per nm² at 1.91–2.14 Å, P–P 2.7 per nm² at 2.14–2.34 Å, B–Ru 1.4 per nm² at 2.42 Å, P–Ru 4.1 per nm² at 2.45–2.64 Å", "structure": {"cell_A": [[-5.778, 5.105, 0.0], [-8.667, -5.105, 0.0], [0.0, 0.0, 57.6]], "symbols": "P Ru P P Ru P P Ru P P Ru P P Ru P P Ru P P Ru P P Ru P P Ru P P Ru P P Ru P P Ru P P Ru P P Ru P P Ru P P Ru P P Ru P P Ru P P Ru P P Ru P P Ru P P Ru P P Ru P P Ru P P Ru P P Ru P P Ru P P Ru P P Ru P P Ru P P Ru P P Ru P P Ru P P Ru P P Ru P P Ru P P Ru P P Ru P P Ru P P Ru P B P B P B P B P B P B P B P B P B P B P B P B P B P B P B P B P B P B P B P B P B P B P B P B P B P B P B P B P B P B P B P B P B P B P B P B P B P B P B P B P B P B P B P B P B P B P B P B P B P B P B P B P B P B P B P B P B P B P B P B P B P B P B P B P B P B P B P B P B P B P", "substrate_atoms": 120, "positions_from_the_learned_potential_A": [[-5.78, -0.81, 6.61], [-4.34, -2.52, 7.41], [-11.56, 0.86, 8.06], [-4.33, -1.72, 9.5], [-11.55, 0.0, 10.27], [-10.11, 1.72, 10.99], [-5.78, -0.83, 12.45], [-10.11, 2.55, 13.2], [-11.56, 0.83, 13.94], [-4.33, -1.72, 15.4], [-11.56, -0.0, 16.14], [-10.11, 1.72, 16.89], [-5.78, -0.83, 18.34], [-10.11, 2.55, 19.09], [-11.56, 0.83, 19.83], [-4.33, -1.72, 21.29], [-11.56, -0.0, 22.03], [-10.11, 1.72, 22.78], [-5.78, -0.82, 24.23], [-4.35, -2.55, 24.97], [-11.56, 0.83, 25.71], [-4.42, -1.68, 27.11], [-11.61, 0.05, 27.83], [-10.37, 1.79, 28.48], [-2.89, -0.81, 6.61], [-7.22, 2.59, 7.41], [-8.67, 0.86, 8.06], [-7.22, 3.39, 9.5], [-8.67, 0.0, 10.27], [-7.22, 1.72, 10.99], [-2.89, -0.83, 12.45], [-7.22, 2.55, 13.2], [-8.67, 0.83, 13.94], [-7.22, 3.38, 15.4], [-8.67, 0.0, 16.14], [-7.22, 1.72, 16.89], [-2.89, -0.83, 18.34], [-7.22, 2.55, 19.09], [-8.67, 0.83, 19.83], [-7.22, 3.38, 21.29], [-8.67, 0.0, 22.03], [-7.22, 1.72, 22.78], [-2.89, -0.84, 24.22], [-7.22, 2.54, 24.98], [-8.68, 0.86, 25.77], [-7.15, 3.4, 27.13], [-8.74, 0.17, 28.06], [-6.96, 1.94, 28.7], [-5.78, 4.3, 6.61], [-4.34, 2.59, 7.41], [-5.78, 0.86, 8.06], [-4.33, 3.39, 9.5], [-5.78, 0.0, 10.27], [-4.33, 1.72, 10.99], [-5.78, 4.28, 12.45], [-4.33, 2.55, 13.2], [-5.78, 0.83, 13.94], [-4.33, 3.38, 15.4], [-5.78, -0.0, 16.14], [-4.33, 1.72, 16.89], [-5.78, 4.28, 18.34], [-4.33, 2.55, 19.09], [-5.78, 0.83, 19.83], [-4.33, 3.38, 21.29], [-5.78, -0.0, 22.03], [-4.33, 1.72, 22.78], [-5.77, 4.26, 24.21], [-4.32, 2.53, 24.97], [-5.79, 0.83, 25.72], [-4.29, 3.44, 27.08], [-5.76, 0.11, 27.94], [-4.16, 1.7, 28.36], [-11.56, -0.81, 6.61], [-10.11, -2.52, 7.41], [-2.89, 0.86, 8.06], [-10.11, -1.72, 9.5], [-2.89, 0.0, 10.27], [-10.11, -3.39, 10.99], [-11.56, -0.83, 12.45], [-10.11, -2.55, 13.2], [-2.89, 0.83, 13.94], [-10.11, -1.72, 15.4], [-2.89, -0.0, 16.14], [-10.11, -3.38, 16.89], [-11.56, -0.83, 18.34], [-10.11, -2.55, 19.09], [-2.89, 0.83, 19.83], [-10.11, -1.72, 21.29], [-2.89, -0.0, 22.03], [-10.11, -3.38, 22.78], [-11.55, -0.84, 24.24], [-10.11, -2.55, 25.01], [-2.87, 0.79, 25.7], [-10.1, -1.65, 27.27], [-2.91, -0.1, 27.85], [-10.14, -3.53, 28.63], [-8.67, -0.81, 6.61], [-7.22, -2.52, 7.41], [-8.67, -4.25, 8.06], [-7.22, -1.72, 9.5], [-8.67, -5.1, 10.27], [-7.22, -3.39, 10.99], [-8.67, -0.83, 12.45], [-7.22, -2.55, 13.2], [-8.67, -4.28, 13.94], [-7.22, -1.72, 15.4], [0.0, 0.0, 16.14], [-7.22, -3.38, 16.89], [-8.67, -0.83, 18.34], [-7.22, -2.55, 19.09], [-8.67, -4.28, 19.83], [-7.22, -1.72, 21.29], [0.0, 0.0, 22.03], [-7.22, -3.38, 22.78], [-8.68, -0.81, 24.27], [-7.23, -2.51, 24.97], [-8.67, -4.28, 25.66], [-7.26, -1.53, 27.13], [-8.58, -5.05, 27.77], [-7.33, -3.21, 28.45], [-2.4, -0.93, 50.53], [-1.73, 0.8, 50.99], [-9.27, -4.02, 49.32], [-3.81, -1.24, 49.32], [-2.62, -0.95, 47.72], [-1.74, 0.82, 47.73], [-9.26, -4.02, 46.14], [-3.76, -1.22, 46.14], [-2.62, -0.95, 44.54], [-1.74, 0.82, 44.54], [-9.26, -4.02, 42.95], [-3.76, -1.22, 42.95], [-2.62, -0.95, 41.36], [-1.74, 0.82, 41.36], [-9.26, -4.02, 39.77], [-3.76, -1.22, 39.77], [-2.62, -0.95, 38.18], [-1.74, 0.82, 38.18], [-9.26, -4.02, 36.59], [-3.76, -1.22, 36.59], [-2.62, -0.95, 35.01], [-1.74, 0.82, 35.02], [-9.26, -4.01, 33.44], [-3.78, -1.23, 33.43], [-2.62, -0.92, 31.89], [-1.81, 0.85, 31.93], [-9.37, -3.93, 30.43], [-3.63, -1.08, 30.22], [-7.02, -1.95, 50.53], [-6.35, -0.22, 50.99], [-5.22, 0.06, 49.32], [-8.43, -2.26, 49.32], [-7.24, -1.98, 47.72], [-6.36, -0.2, 47.73], [-5.22, 0.07, 46.14], [-8.39, -2.24, 46.14], [-7.24, -1.97, 44.54], [-6.36, -0.2, 44.54], [-5.22, 0.07, 42.95], [-8.39, -2.24, 42.95], [-7.24, -1.97, 41.36], [-6.36, -0.2, 41.36], [-5.22, 0.07, 39.77], [-8.39, -2.24, 39.77], [-7.24, -1.97, 38.18], [-6.36, -0.2, 38.18], [-5.22, 0.07, 36.59], [-8.39, -2.24, 36.59], [-7.24, -1.97, 35.01], [-6.36, -0.2, 35.01], [-5.21, 0.06, 33.43], [-8.38, -2.24, 33.42], [-7.16, -1.99, 31.87], [-6.33, -0.24, 31.84], [-5.2, 0.02, 30.28], [-8.3, -2.34, 30.36], [-2.97, 2.14, 50.53], [-10.97, -1.24, 50.99], [-9.84, -0.96, 49.32], [-4.39, 1.83, 49.32], [-3.19, 2.11, 47.72], [-10.98, -1.22, 47.73], [-9.84, -0.95, 46.14], [-4.34, 1.84, 46.14], [-3.2, 2.11, 44.54], [-10.99, -1.22, 44.54], [-9.84, -0.95, 42.95], [-4.34, 1.84, 42.95], [-3.2, 2.11, 41.36], [-10.99, -1.22, 41.36], [-9.84, -0.95, 39.77], [-4.34, 1.84, 39.77], [-3.2, 2.11, 38.18], [-10.99, -1.22, 38.18], [-9.84, -0.95, 36.59], [-4.34, 1.84, 36.59], [-3.19, 2.11, 35.01], [-10.98, -1.22, 34.98], [-9.85, -0.96, 33.37], [-4.36, 1.86, 33.44], [-3.21, 2.15, 31.86], [-10.98, -1.22, 31.69], [-9.58, -0.9, 30.29], [-4.51, 1.82, 30.46], [-7.6, 1.12, 50.53], [-6.93, 2.84, 50.99], [-5.8, 3.13, 49.32], [-9.01, 0.8, 49.32], [-7.82, 1.09, 47.72], [-6.94, 2.86, 47.73], [-5.8, 3.13, 46.14], [-8.96, 0.82, 46.14], [-7.82, 1.09, 44.54], [-6.94, 2.87, 44.54], [-5.8, 3.13, 42.95], [-8.96, 0.82, 42.95], [-7.82, 1.09, 41.36], [-6.94, 2.87, 41.36], [-5.8, 3.13, 39.77], [-8.96, 0.82, 39.77], [-7.82, 1.09, 38.18], [-6.94, 2.87, 38.18], [-5.8, 3.13, 36.59], [-8.96, 0.82, 36.59], [-7.82, 1.09, 35.01], [-6.95, 2.87, 35.02], [-5.8, 3.15, 33.44], [-8.97, 0.8, 33.43], [-7.73, 1.07, 31.94], [-7.01, 2.86, 31.94], [-6.03, 2.98, 30.33], [-8.87, 0.82, 30.41], [-12.22, 0.1, 50.53], [-5.77, -3.29, 50.99], [-10.42, 2.1, 49.32], [-13.63, -0.22, 49.32], [-12.44, 0.07, 47.72], [-5.78, -3.26, 47.73], [-10.42, 2.11, 46.14], [-13.59, -0.2, 46.14], [-12.44, 0.07, 44.54], [-5.79, -3.26, 44.54], [-10.42, 2.11, 42.95], [-13.59, -0.2, 42.95], [-12.44, 0.07, 41.36], [-5.79, -3.26, 41.36], [-10.42, 2.11, 39.77], [-13.59, -0.2, 39.77], [-12.44, 0.07, 38.18], [-5.79, -3.26, 38.18], [-10.42, 2.11, 36.59], [-13.59, -0.2, 36.59], [-12.44, 0.07, 34.98], [-5.79, -3.27, 34.99], [-10.41, 2.09, 33.4], [-13.57, -0.19, 33.37], [-12.46, 0.05, 31.68], [-5.74, -3.27, 31.75], [-10.19, 2.22, 30.32], [-13.89, -0.32, 30.19]], "relaxed_positions_A": [[-5.78, -0.81, 6.61], [-4.34, -2.52, 7.41], [-11.56, 0.86, 8.06], [-4.33, -1.72, 9.5], [-11.55, 0.0, 10.27], [-10.11, 1.72, 10.99], [-5.78, -0.83, 12.45], [-10.11, 2.55, 13.2], [-11.56, 0.83, 13.94], [-4.33, -1.72, 15.4], [-11.56, 0.0, 16.14], [-10.11, 1.72, 16.89], [-5.78, -0.83, 18.34], [-10.11, 2.55, 19.09], [-11.56, 0.83, 19.83], [-4.33, -1.72, 21.29], [-11.56, 0.0, 22.03], [-10.11, 1.72, 22.78], [-5.79, -0.81, 24.22], [-4.36, -2.54, 24.96], [-11.52, 0.81, 25.69], [-4.49, -1.67, 27.11], [-11.46, -0.04, 27.76], [-10.42, 1.8, 28.5], [-2.89, -0.81, 6.61], [-7.22, 2.59, 7.41], [-8.67, 0.86, 8.06], [-7.22, 3.39, 9.5], [-8.67, 0.0, 10.27], [-7.22, 1.72, 10.99], [-2.89, -0.83, 12.45], [-7.22, 2.55, 13.2], [-8.67, 0.83, 13.94], [-7.22, 3.38, 15.4], [-8.67, 0.0, 16.14], [-7.22, 1.72, 16.89], [-2.89, -0.83, 18.34], [-7.22, 2.55, 19.09], [-8.67, 0.83, 19.83], [-7.22, 3.38, 21.29], [-8.67, 0.0, 22.03], [-7.22, 1.72, 22.78], [-2.9, -0.84, 24.22], [-7.22, 2.58, 24.96], [-8.67, 0.91, 25.8], [-7.13, 3.55, 27.16], [-8.71, 0.25, 28.08], [-7.02, 1.99, 28.68], [-5.78, 4.3, 6.61], [-4.34, 2.59, 7.41], [-5.78, 0.86, 8.06], [-4.33, 3.39, 9.5], [-5.78, 0.0, 10.27], [-4.33, 1.72, 10.99], [-5.78, 4.28, 12.45], [-4.33, 2.55, 13.2], [-5.78, 0.83, 13.94], [-4.33, 3.38, 15.4], [-5.78, 0.0, 16.14], [-4.33, 1.72, 16.89], [-5.78, 4.28, 18.34], [-4.33, 2.55, 19.09], [-5.78, 0.83, 19.83], [-4.33, 3.38, 21.29], [-5.78, 0.0, 22.03], [-4.33, 1.72, 22.78], [-5.75, 4.26, 24.21], [-4.32, 2.52, 24.95], [-5.81, 0.84, 25.73], [-4.27, 3.39, 27.08], [-5.84, 0.14, 27.95], [-4.22, 1.7, 28.41], [-11.56, -0.81, 6.61], [-10.11, -2.52, 7.41], [-2.89, 0.86, 8.06], [-10.11, -1.72, 9.5], [-2.89, 0.0, 10.27], [-10.11, -3.39, 10.99], [-11.56, -0.83, 12.45], [-10.11, -2.55, 13.2], [-2.89, 0.83, 13.94], [-10.11, -1.72, 15.4], [-2.89, 0.0, 16.14], [-10.11, -3.38, 16.89], [-11.56, -0.83, 18.34], [-10.11, -2.55, 19.09], [-2.89, 0.83, 19.83], [-10.11, -1.72, 21.29], [-2.89, 0.0, 22.03], [-10.11, -3.38, 22.78], [-11.53, -0.88, 24.22], [-10.08, -2.6, 25.02], [-2.9, 0.78, 25.74], [-10.04, -1.76, 27.3], [-3.09, -0.11, 27.88], [-10.09, -3.71, 28.6], [-8.67, -0.81, 6.61], [-7.22, -2.52, 7.41], [-8.67, -4.25, 8.06], [-7.22, -1.72, 9.5], [-8.67, -5.1, 10.27], [-7.22, -3.39, 10.99], [-8.67, -0.83, 12.45], [-7.22, -2.55, 13.2], [-8.67, -4.28, 13.94], [-7.22, -1.72, 15.4], [0.0, 0.0, 16.14], [-7.22, -3.38, 16.89], [-8.67, -0.83, 18.34], [-7.22, -2.55, 19.09], [-8.67, -4.28, 19.83], [-7.22, -1.72, 21.29], [0.0, 0.0, 22.03], [-7.22, -3.38, 22.78], [-8.69, -0.81, 24.29], [-7.23, -2.51, 24.97], [-8.6, -4.3, 25.68], [-7.29, -1.5, 27.15], [-8.33, -5.05, 27.81], [-7.33, -3.17, 28.5], [-2.49, -0.95, 50.59], [-1.83, 0.77, 51.05], [-9.36, -4.05, 49.38], [-3.9, -1.27, 49.37], [-2.71, -0.98, 47.78], [-1.83, 0.79, 47.78], [-9.36, -4.04, 46.19], [-3.86, -1.25, 46.19], [-2.71, -0.98, 44.6], [-1.84, 0.8, 44.6], [-9.36, -4.04, 43.01], [-3.86, -1.25, 43.01], [-2.71, -0.98, 41.42], [-1.84, 0.8, 41.42], [-9.36, -4.04, 39.83], [-3.86, -1.25, 39.83], [-2.71, -0.98, 38.24], [-1.84, 0.8, 38.24], [-9.36, -4.04, 36.65], [-3.86, -1.25, 36.65], [-2.72, -0.99, 35.06], [-1.83, 0.79, 35.06], [-9.35, -4.03, 33.48], [-3.87, -1.25, 33.47], [-2.71, -0.95, 31.91], [-1.9, 0.82, 31.95], [-9.43, -3.97, 30.45], [-3.73, -1.11, 30.24], [-7.11, -1.97, 50.59], [-6.45, -0.25, 51.05], [-5.32, 0.03, 49.38], [-8.53, -2.29, 49.37], [-7.33, -2.0, 47.78], [-6.46, -0.23, 47.78], [-5.31, 0.04, 46.19], [-8.48, -2.27, 46.19], [-7.34, -2.0, 44.6], [-6.46, -0.23, 44.6], [-5.31, 0.04, 43.01], [-8.48, -2.27, 43.01], [-7.34, -2.0, 41.42], [-6.46, -0.23, 41.42], [-5.31, 0.04, 39.83], [-8.48, -2.27, 39.83], [-7.34, -2.0, 38.24], [-6.46, -0.23, 38.24], [-5.31, 0.04, 36.65], [-8.48, -2.27, 36.65], [-7.33, -2.0, 35.06], [-6.46, -0.22, 35.06], [-5.3, 0.04, 33.48], [-8.46, -2.27, 33.46], [-7.25, -2.01, 31.92], [-6.41, -0.25, 31.88], [-5.31, -0.01, 30.3], [-8.39, -2.35, 30.42], [-3.07, 2.11, 50.59], [-11.07, -1.27, 51.05], [-9.94, -0.99, 49.38], [-4.48, 1.8, 49.37], [-3.29, 2.08, 47.78], [-11.08, -1.25, 47.78], [-9.94, -0.98, 46.19], [-4.44, 1.82, 46.19], [-3.29, 2.08, 44.6], [-11.08, -1.25, 44.6], [-9.94, -0.98, 43.01], [-4.44, 1.82, 43.01], [-3.29, 2.08, 41.42], [-11.08, -1.25, 41.42], [-9.94, -0.98, 39.83], [-4.44, 1.82, 39.83], [-3.29, 2.08, 38.24], [-11.08, -1.25, 38.24], [-9.94, -0.98, 36.65], [-4.44, 1.82, 36.65], [-3.29, 2.08, 35.06], [-11.08, -1.25, 35.03], [-9.93, -1.0, 33.42], [-4.45, 1.83, 33.48], [-3.31, 2.12, 31.89], [-11.1, -1.24, 31.75], [-9.67, -0.93, 30.37], [-4.62, 1.78, 30.5], [-7.69, 1.09, 50.59], [-7.03, 2.81, 51.05], [-5.9, 3.1, 49.38], [-9.11, 0.78, 49.37], [-7.91, 1.06, 47.78], [-7.03, 2.83, 47.78], [-5.89, 3.1, 46.19], [-9.06, 0.8, 46.19], [-7.91, 1.06, 44.6], [-7.04, 2.84, 44.6], [-5.89, 3.1, 43.01], [-9.06, 0.8, 43.01], [-7.91, 1.06, 41.42], [-7.04, 2.84, 41.42], [-5.89, 3.1, 39.83], [-9.06, 0.8, 39.83], [-7.91, 1.06, 38.24], [-7.04, 2.84, 38.24], [-5.89, 3.1, 36.65], [-9.06, 0.8, 36.65], [-7.91, 1.06, 35.07], [-7.04, 2.85, 35.06], [-5.89, 3.12, 33.48], [-9.07, 0.77, 33.48], [-7.83, 1.03, 31.98], [-7.1, 2.82, 31.97], [-6.12, 2.96, 30.36], [-8.97, 0.78, 30.46], [-12.31, 0.07, 50.59], [-5.87, -3.31, 51.05], [-10.52, 2.08, 49.38], [-13.73, -0.24, 49.37], [-12.53, 0.04, 47.78], [-5.88, -3.29, 47.78], [-10.51, 2.08, 46.19], [-13.68, -0.23, 46.19], [-12.54, 0.04, 44.6], [-5.88, -3.29, 44.6], [-10.51, 2.08, 43.01], [-13.68, -0.23, 43.01], [-12.54, 0.04, 41.42], [-5.88, -3.29, 41.42], [-10.51, 2.08, 39.83], [-13.68, -0.23, 39.83], [-12.54, 0.04, 38.24], [-5.88, -3.29, 38.24], [-10.51, 2.08, 36.65], [-13.68, -0.23, 36.65], [-12.53, 0.04, 35.03], [-5.88, -3.29, 35.04], [-10.51, 2.06, 33.44], [-13.67, -0.22, 33.42], [-12.57, 0.02, 31.72], [-5.85, -3.3, 31.8], [-10.3, 2.19, 30.36], [-13.97, -0.35, 30.22]], "largest_force_eV_per_A": 0.161}, "run_times": ["structure search with the learned potential PET-MAD and D3 (260 atoms): 608 s on 16 vCPUs (AMD EPYC).", "r²SCAN+rVV10 potentials and edges of a bulk crystal in our DFT code, 2 runs (2 to 6 atoms): 6 s each on 16 vCPUs (AMD EPYC, Intel Xeon).", "HSE06 band edges of a bulk crystal in our DFT code, 2 runs (2 to 6 atoms): 5 to 7 s each on 16 vCPUs (AMD EPYC, Intel Xeon).", "r²SCAN+rVV10 relaxation of a slab in our DFT code, 3 runs (120 to 260 atoms): 63 to 3,247 s each on 16 vCPUs (Intel Xeon).", "r²SCAN+rVV10 single point of a slab in our DFT code, 3 runs (120 to 260 atoms): 57 to 433 s each on 16 vCPUs (Intel Xeon)."]}